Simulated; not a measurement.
{"formula": "LaYRh2Ge4", "space_group": "Immm", "property": "orbital make-up of the electronic states", "method": {"name": "r²SCAN, with Löwdin's projections of the states", "program": "our DFT code", "known_error": "In our tests on 61 crystals, our DFT code and VASP agreed within 0.05 eV on a centre and 1 point on a share nine times in ten, but another choice of orbitals often changes a share by 10 to 60% of itself, and typically moves a centre by 0.1 eV, or by 0.3 for an early metal's d and 0.7 for a metal's p."}, "notes": ["Our DFT code projects the states on free atoms' orbitals, made orthogonal by Löwdin's method, and our own script averages over energy, so counts and shares are approximate.", "A shell's centre is the mean energy of the middle 80% of its filled states, over all its element's atoms, and its marks are the means around their 10% and 90% points. Its count includes its share of the bonds, so a formally empty shell has one too.", "Energies are from the Fermi level, and states are counted down to −12 eV, or −17 for La 5d, Y 4d, Ge 4s and Ge 4p. A shell may have gaps between its marks, so its centre is a mean and needn't be a level. Weight in a distant band can pull a mark far out, and the centre too.", "Densities of states are of both spins, and are converged to about 5%, except beside narrow peaks and in dips. Those at the Fermi level are averaged over about 0.1 eV, so beside a steep edge they take in its tail.", "The rest of the states lies in shells that aren't named, such as most elements' outer s, or in no orbital, as between the atoms. Most metals' empty p shells aren't projected on, so their neighbours' counts and shares take in part of that weight.", "The d shells of La and Y are wide enough to take in part of the neighbours' states, so their weight in the filled states and at the Fermi level can be too high.", "The f shell of La is empty in the free atom, so its count is mixed in from other states, and its weight in the filled states and at the Fermi level depends much on the projection."], "values": {"filled_shells": {"La 5d": {"electrons_per_atom": 2.0, "centre_eV": -2.35, "lower_mark_eV": -7.7, "upper_mark_eV": -0.4}, "La 4f": {"electrons_per_atom": 0.2, "centre_eV": -1.75, "lower_mark_eV": -5.0, "upper_mark_eV": -0.3}, "Y 4d": {"electrons_per_atom": 2.2, "centre_eV": -2.82, "lower_mark_eV": -8.6, "upper_mark_eV": -0.5}, "Rh 4d": {"electrons_per_atom": 8.3, "centre_eV": -2.77, "lower_mark_eV": -4.7, "upper_mark_eV": -1.1}, "Ge 4s": {"electrons_per_atom": 1.4, "centre_eV": -8.67, "lower_mark_eV": -10.5, "upper_mark_eV": -4.2}, "Ge 4p": {"electrons_per_atom": 2.7, "centre_eV": -2.95, "lower_mark_eV": -6.4, "upper_mark_eV": -0.6}}, "states_at_the_fermi_level_per_eV_per_atom": 0.32, "mean_states_per_eV_per_atom_in_ranges_from_the_fermi_level": {"−1.5 to 0 eV": 0.63, "−0.3 to 0 eV": 0.37, "0 to 0.3 eV": 0.3, "0 to 1.5 eV": 0.32}, "shares_at_the_fermi_level_percent": {"Ge 4p": 34, "Rh 4d": 26, "La 5d": 17, "Y 4d": 12, "Ge 4s": 3, "La 4f": 2, "the rest": 5}, "states_at_the_fermi_level_per_eV_per_atom_of_its_element": {"La 5d": 0.44, "La 4f": 0.055, "Y 4d": 0.31, "Rh 4d": 0.33, "Ge 4s": 0.021, "Ge 4p": 0.22}}, "structure": {"cell": {"a": 4.356, "b": 8.926, "c": 16.108}, "sites": [["La", "4g", 0, 0.2384, 0], ["Y", "4i", 0, 0, 0.2068], ["Rh", "8l", 0, 0.2462, 0.3503], ["Ge", "4i", 0, 0, 0.4201], ["Ge", "4j", 0.5, 0, 0.0797], ["Ge", "8l", 0, 0.3471, 0.1993]], "relaxed_in": "r²SCAN", "starting_structure": "a guess, made by putting other elements into another crystal's structure, and relaxing or resizing it with learned potentials"}, "ground_state": {"method": "r²SCAN", "program": "our DFT code", "energy_above_hull_meV_per_atom": 0, "magnetic_order": "none"}, "notes_on_the_results": {"notes": ["Within 1.5 eV of the Fermi level the density of states, per eV and atom and averaged over about 0.1 eV, is highest (0.91) at −0.60 eV. Within 1.5 eV of the Fermi level it is lowest (0.25) at +1.15 eV."]}, "run_times": {"this_property": ["Our DFT code, r²SCAN single point with density of states (16 atoms, 9×9×9 k-mesh, 16×16×16 k-mesh for the density of states): 3.0 min on 16 vCPUs (AMD EPYC)."]}}